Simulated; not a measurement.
{"material": "Fm-3m ZrC(100) on P4/nmm LaOF(001)", "family": "metals on semiconductors and insulators", "design": {"substrate": "LaOF", "film": "ZrC", "fit": 1}, "method": "One abrupt interface between two stoichiometric slabs in vacuum, at 0 K, with the film strained to the substrate. Indices are on the axes of each space group's standard setting. Each crystal was relaxed beforehand in r²SCAN+rVV10 in VASP. The learned potential PET-MAD ranked its faces and endings, and with D3 chose the arrangement, and but for magnetic metals and some other magnets set the film's thinning and inner displacements and each slab's far face, which DFT holds as they are. r²SCAN+rVV10 in our DFT code (PAW, 480 eV, dipole correction) relaxed up to 6 Å on each side of the interface, and the same atoms of each slab alone, for up to three pairs of endings. The values are those of the pair with the highest work of separation less the cost of its two cuts, which is the potential's less what the bare slabs gain in DFT. Band edges are those of the unstrained bulk crystals in HSE06, plus any spin–orbit shift from r²SCAN in VASP, lined up by the atoms' potentials in each slab's middle, and followed to the interface along any field there.", "check_against_measurements": {"summary": "The barriers were compared with published measurements on 249 pairs, whatever face was measured and with a pair's two barriers related by its measured gap, and were 0.45 eV off for electrons and 0.53 for holes (root mean square), with the largest misses on wide gaps. Their differences between two substrates under one metal beat predicting none, though for electrons only narrowly without the gaps of over 5 eV, but those between two metals on one substrate didn't: they were 0.44 eV off against 0.38, though 70% of those measured at 0.2 eV or more had the right sign. The works were compared with those of 62 pairs, mostly from liquid drops on ceramics or glass and then raised by 28% (the median by which the solid metals' calculated surface energies exceed their liquids' measured surface tensions), and were 0.76 J/m² too high on average, most of all on nitrides, SiC and diamond, and their differences were worse than predicting none (1.04 against 0.54 J/m²). The dipole is unchecked. Where two metals' barriers were calculated to differ by 0.65 eV or more, the measured difference was typically a third of that, so a ranking of metals is the calculation's, and may not hold in real contacts. The 25 electron barriers that were calculated at 0.6 eV or less, with 1.5 eV or more for holes, were 0.5 eV too low on average. About a fifth of the library was added after this comparison: most of its magnets, ordered alloys and semimetals, every crystal of over 24 atoms, and those with Pr, Nd or a noble gas. Eleven electron barriers with those metals, seven of them Cr's, were then 0.77 eV off, or 0.43 without Cr on BN, which was 2.2 eV too low. Three more were stopped unfinished.", "properties": {"electron barrier": {"bar": "missed, with an error in a change of substrate of 0.63 eV, against a bar of 0.40 and 1.31 for predicting no change", "least_change_taken_as_resolved": "0.65 eV"}, "hole barrier": {"bar": "missed, with an error in a change of substrate of 0.80 eV, against a bar of 0.40 and 1.71 for predicting no change", "least_change_taken_as_resolved": "0.8 eV"}}, "failed": {"a barrier's change between two metals on one substrate": "an error of 0.44 eV, against a bar of 0.40 and 0.38 for predicting no change", "work of separation": "an error in a change of 1.04 J/m², against a bar of 0.45 and 0.54 for predicting no change"}}, "warnings": ["Nothing tests how far the two crystals would react in time, or whether this interface could be grown. Other faces, endings or oxygen contents can give very different values."], "caution": "Some of these results are doubtful; see the notes after them.", "substrate": {"formula": "LaOF", "space_group": "P4/nmm", "lattice_lengths_A": [4.059, 4.059, 5.797], "face": "(001)", "cells_in_the_ending": 1, "outer_planes_before_relaxing": "F, La at 1.6 Å, O₂ at 2.9 Å (the cut goes through a plane of F₂, and leaves it partly filled, with F)", "on_the_relaxed_bare_face": "each element's outermost atom lies at a depth of 0.0 Å for F, 1.3 Å for La and 2.5 Å for O", "hse06_gap_eV": 6.39, "r2scan_rvv10_gap_without_spin_orbit_coupling_eV": 5.02, "spin_orbit_coupling_included": true, "bare_ionisation_energy_eV": 7.66, "bare_electron_affinity_eV": 1.26}, "film": {"formula": "ZrC", "space_group": "Fm-3m", "lattice_lengths_A": [4.705, 4.705, 4.705], "face": "(100)", "cells_in_the_ending": 1, "outer_planes_before_relaxing": "ZrC, ZrC at 2.4 Å", "on_the_relaxed_bare_face": "each element's outermost atom lies at a depth of 0.0 Å for C and 0.1 Å for Zr", "note": "The lattice lengths are the unstrained crystal's, and the bare levels the strained film's.", "bare_work_function_eV": 4.05}, "fit": "8 cells of ZrC(100) on 5 of LaOF(001), with [010] along [120], in 82.4 Å² and 200 atoms; the film is strained by −3.6% and −3.6% in the plane and +1.3% along its normal", "values": {"electron_barrier_eV": 2.77, "hole_barrier_eV": 3.62, "work_of_separation_J_per_m2": 0.98, "shortest_distance_across_A": 2.19, "interface_dipole_eV": 0.02}, "standard_errors": {}, "definitions": {"electron_barrier_eV": "The substrate's conduction edge less the Fermi level.", "hole_barrier_eV": "The Fermi level less the substrate's valence edge.", "work_of_separation_J_per_m2": "The energy to part the interface into two relaxed slabs, with the film still strained.", "shortest_distance_across_A": "The shortest distance between an atom of the substrate and one of the film.", "interface_dipole_eV": "How far joining raises the film's levels against the substrate's, from where a common vacuum level puts them."}, "search": ["the learned potential PET-MAD, with D3's dispersion, relaxed 32 placings, and has a work of separation of 1.16 J/m² for this one", "LaOF ends, before relaxing and in one cell of its face, in F, La at 1.6 Å, O₂ at 2.9 Å (the cut goes through a plane of F₂, and leaves it partly filled, with F)", "ZrC ends, before relaxing and in one cell of its face, in ZrC, ZrC at 2.4 Å"], "other_endings": [], "bonding": "shortest distance across 2.19 Å (Zr–F, the film's atom first); contacts within 1.17 times their covalent radii and 0.7 Å of both atoms' shortest: Zr–F 6.1 per nm² at 2.19–2.30 Å, C–La 1.2 per nm² at 3.30 Å, Zr–La 2.4 per nm² at 3.63–3.83 Å", "structure": {"cell_A": [[4.059, 8.117, 0.0], [-8.117, 4.059, 0.0], [0.0, 0.0, 48.0]], "symbols": "F La O O La F F La O O La F F La O O La F F La O O La F F La O O La F F La O O La F F La O O La F F La O O La F F La O O La F F La O O La F F La O O La F F La O O La F F La O O La F F La O O La F F La O O La F F La O O La F F La O O La F F La O O La F F La O O La F F La O O La F Zr C Zr C Zr C Zr C Zr C Zr C Zr C Zr C Zr C Zr C Zr C Zr C Zr C Zr C Zr C Zr C Zr C Zr C Zr C Zr C Zr C Zr C Zr C Zr C Zr C Zr C Zr C Zr C Zr C Zr C Zr C Zr C Zr C Zr C Zr C Zr C Zr C Zr C Zr C Zr C", "substrate_atoms": 120, "positions_from_the_learned_potential_A": [[-4.03, 4.06, 6.9], [-4.06, 6.08, 8.25], [-4.06, 4.06, 9.65], [-2.03, 6.09, 9.41], [-2.03, 4.06, 10.79], [-4.06, 4.06, 12.45], [-2.03, 6.09, 12.45], [-4.06, 6.09, 14.09], [-4.06, 4.06, 15.35], [-2.03, 6.09, 15.35], [-2.03, 4.06, 16.6], [-4.06, 4.06, 18.25], [-2.03, 6.09, 18.25], [-4.06, 6.09, 19.89], [-4.06, 4.06, 21.14], [-2.03, 6.09, 21.14], [-2.03, 4.06, 22.4], [-4.06, 4.06, 24.04], [-2.03, 6.09, 24.04], [-4.07, 6.09, 25.69], [-4.09, 4.06, 27.05], [-2.05, 6.08, 26.88], [-2.02, 3.95, 28.14], [-1.62, 5.81, 29.5], [-4.03, 8.12, 6.9], [-4.06, 10.14, 8.25], [-4.06, 8.12, 9.65], [-2.03, 10.15, 9.41], [-2.03, 8.12, 10.79], [-4.06, 8.12, 12.45], [-2.03, 10.15, 12.45], [-4.06, 10.15, 14.09], [-4.06, 8.12, 15.35], [-2.03, 10.15, 15.35], [-2.03, 8.12, 16.6], [-4.06, 8.12, 18.25], [-2.03, 10.15, 18.25], [-4.06, 10.15, 19.89], [-4.06, 8.12, 21.14], [-2.03, 10.15, 21.14], [-2.03, 8.12, 22.4], [-4.06, 8.12, 24.04], [-2.03, 10.15, 24.04], [-4.01, 10.14, 25.69], [-4.03, 8.1, 27.03], [-2.01, 10.13, 27.06], [-2.01, 8.02, 28.19], [-3.88, 11.0, 29.3], [-8.09, 4.06, 6.9], [-0.0, 2.02, 8.25], [-0.0, 0.0, 9.65], [-6.09, 6.09, 9.41], [-6.09, 4.06, 10.79], [0.0, 0.0, 12.45], [-6.09, 6.09, 12.45], [-0.0, 2.03, 14.09], [0.0, 0.0, 15.35], [-6.09, 6.09, 15.35], [-6.09, 4.06, 16.6], [0.0, 0.0, 18.25], [-6.09, 6.09, 18.25], [-0.0, 2.03, 19.89], [0.0, 0.0, 21.14], [-6.09, 6.09, 21.14], [-6.09, 4.06, 22.4], [0.0, 0.0, 24.04], [-6.09, 6.09, 24.04], [-0.02, 2.03, 25.62], [-8.08, 4.09, 26.87], [-6.13, 6.12, 26.85], [-6.18, 4.21, 28.21], [-5.29, 6.37, 29.42], [0.03, 4.06, 6.9], [-0.0, 6.08, 8.25], [-0.0, 4.06, 9.65], [2.03, 6.09, 9.41], [2.02, 4.06, 10.79], [-0.0, 4.06, 12.45], [2.03, 6.09, 12.45], [-0.0, 6.09, 14.09], [-0.0, 4.06, 15.35], [2.03, 6.09, 15.35], [2.03, 4.06, 16.6], [-0.0, 4.06, 18.25], [2.03, 6.09, 18.25], [-0.0, 6.09, 19.89], [-0.0, 4.06, 21.14], [2.03, 6.09, 21.14], [2.03, 4.06, 22.4], [-0.0, 4.06, 24.04], [2.03, 6.09, 24.04], [0.0, 6.11, 25.67], [-0.03, 4.08, 26.94], [2.09, 6.12, 26.85], [1.98, 4.12, 28.14], [1.25, 6.11, 29.38], [0.03, 8.12, 6.9], [-0.0, 10.14, 8.25], [-0.0, 8.12, 9.65], [-2.03, 2.03, 9.41], [2.02, 8.12, 10.79], [-0.0, 8.12, 12.45], [-2.03, 2.03, 12.45], [0.0, 10.15, 14.09], [-0.0, 8.12, 15.35], [-2.03, 2.03, 15.35], [2.03, 8.12, 16.6], [-0.0, 8.12, 18.25], [-2.03, 2.03, 18.25], [0.0, 10.15, 19.89], [-0.0, 8.12, 21.14], [-2.03, 2.03, 21.14], [2.03, 8.12, 22.4], [-0.0, 8.12, 24.04], [-2.03, 2.03, 24.04], [-0.05, 10.13, 25.74], [-0.01, 8.09, 27.08], [-2.07, 1.97, 26.89], [2.17, 8.08, 28.22], [-0.42, 1.92, 29.2], [-4.61, 3.99, 41.02], [-2.58, 2.98, 41.1], [-2.58, 2.98, 38.68], [-4.61, 3.99, 38.73], [-4.61, 3.99, 36.33], [-2.58, 2.98, 36.33], [-2.55, 2.99, 33.97], [-4.61, 3.98, 33.93], [-4.6, 3.99, 31.7], [-2.57, 3.02, 31.41], [-2.58, 8.05, 41.02], [-0.55, 7.04, 41.1], [-0.55, 7.04, 38.68], [-2.58, 8.05, 38.73], [-2.58, 8.05, 36.33], [-0.55, 7.04, 36.33], [-0.53, 7.03, 33.99], [-2.58, 8.07, 33.97], [-2.58, 8.05, 31.76], [-0.55, 7.1, 31.67], [0.46, 9.07, 41.02], [2.49, 8.05, 41.1], [2.49, 8.05, 38.68], [0.46, 9.07, 38.73], [0.46, 9.07, 36.33], [2.49, 8.05, 36.33], [2.51, 8.06, 33.93], [0.47, 9.09, 33.93], [0.44, 9.09, 31.69], [2.46, 8.07, 31.52], [-0.55, 1.96, 41.02], [-6.64, 5.01, 41.1], [-6.64, 5.01, 38.68], [-0.55, 1.96, 38.73], [-0.55, 1.97, 36.33], [-6.64, 5.01, 36.33], [-6.67, 5.01, 33.93], [-0.56, 1.97, 33.9], [-0.54, 1.98, 31.45], [-6.64, 4.95, 31.57], [-1.57, 5.01, 41.02], [0.46, 3.99, 41.1], [0.46, 4.0, 38.68], [-1.57, 5.01, 38.73], [-1.56, 5.01, 36.33], [0.46, 3.99, 36.33], [0.47, 3.99, 33.93], [-1.56, 5.01, 33.94], [-1.57, 5.06, 31.6], [0.48, 3.99, 31.53], [1.48, 6.02, 41.02], [-4.61, 9.07, 41.1], [-4.61, 9.07, 38.68], [1.48, 6.02, 38.73], [1.48, 6.02, 36.33], [-4.61, 9.07, 36.33], [-4.64, 9.08, 33.96], [1.48, 6.02, 33.93], [1.46, 6.03, 31.55], [-4.62, 9.02, 31.55], [-3.6, 11.1, 41.02], [-1.56, 10.08, 41.1], [-1.57, 10.08, 38.68], [-3.6, 11.1, 38.73], [-3.59, 11.1, 36.33], [-1.56, 10.08, 36.33], [-1.58, 10.1, 34.0], [-3.6, 11.09, 33.92], [-3.6, 11.07, 31.51], [-1.57, 10.08, 31.45], [-5.62, 7.04, 41.02], [-3.59, 6.02, 41.1], [-3.6, 6.03, 38.68], [-5.63, 7.04, 38.73], [-5.62, 7.04, 36.33], [-3.59, 6.02, 36.33], [-3.6, 6.02, 34.0], [-5.63, 7.03, 33.94], [-5.59, 7.0, 31.59], [-3.57, 6.02, 31.71]], "relaxed_positions_A": [[-4.03, 4.06, 6.9], [-4.06, 6.08, 8.25], [-4.06, 4.06, 9.65], [-2.03, 6.09, 9.41], [-2.03, 4.06, 10.79], [-4.06, 4.06, 12.45], [-2.03, 6.09, 12.45], [-4.06, 6.09, 14.09], [-4.06, 4.06, 15.35], [-2.03, 6.09, 15.35], [-2.03, 4.06, 16.6], [-4.06, 4.06, 18.25], [-2.03, 6.09, 18.25], [-4.06, 6.09, 19.89], [-4.06, 4.06, 21.14], [-2.03, 6.09, 21.14], [-2.03, 4.06, 22.4], [-4.06, 4.06, 24.04], [-2.03, 6.09, 24.04], [-4.07, 6.08, 25.69], [-4.08, 4.06, 27.08], [-2.04, 6.08, 26.86], [-2.0, 3.94, 28.17], [-1.59, 5.81, 29.49], [-4.03, 8.12, 6.9], [-4.06, 10.14, 8.25], [-4.06, 8.12, 9.65], [-2.03, 10.15, 9.41], [-2.03, 8.12, 10.79], [-4.06, 8.12, 12.45], [-2.03, 10.15, 12.45], [-4.06, 10.15, 14.09], [-4.06, 8.12, 15.35], [-2.03, 10.15, 15.35], [-2.03, 8.12, 16.6], [-4.06, 8.12, 18.25], [-2.03, 10.15, 18.25], [-4.06, 10.15, 19.89], [-4.06, 8.12, 21.14], [-2.03, 10.15, 21.14], [-2.03, 8.12, 22.4], [-4.06, 8.12, 24.04], [-2.03, 10.15, 24.04], [-4.0, 10.14, 25.7], [-4.04, 8.1, 27.02], [-2.01, 10.12, 27.05], [-2.02, 8.0, 28.2], [-3.87, 10.99, 29.3], [-8.09, 4.06, 6.9], [-0.0, 2.02, 8.25], [-0.0, 0.0, 9.65], [-6.09, 6.09, 9.41], [-6.09, 4.06, 10.79], [0.0, 0.0, 12.45], [-6.09, 6.09, 12.45], [0.0, 2.03, 14.09], [0.0, 0.0, 15.35], [-6.09, 6.09, 15.35], [-6.09, 4.06, 16.6], [0.0, 0.0, 18.25], [-6.09, 6.09, 18.25], [0.0, 2.03, 19.89], [0.0, 0.0, 21.14], [-6.09, 6.09, 21.14], [-6.09, 4.06, 22.4], [0.0, 0.0, 24.04], [-6.09, 6.09, 24.04], [-0.02, 2.03, 25.62], [-8.07, 4.09, 26.86], [-6.13, 6.12, 26.84], [-6.18, 4.22, 28.22], [-5.29, 6.36, 29.41], [0.03, 4.06, 6.9], [-0.0, 6.08, 8.25], [-0.0, 4.06, 9.65], [2.03, 6.09, 9.41], [2.02, 4.06, 10.79], [0.0, 4.06, 12.45], [2.03, 6.09, 12.45], [0.0, 6.09, 14.09], [0.0, 4.06, 15.35], [2.03, 6.09, 15.35], [2.03, 4.06, 16.6], [0.0, 4.06, 18.25], [2.03, 6.09, 18.25], [0.0, 6.09, 19.89], [0.0, 4.06, 21.14], [2.03, 6.09, 21.14], [2.03, 4.06, 22.4], [0.0, 4.06, 24.04], [2.03, 6.09, 24.04], [0.01, 6.11, 25.68], [-0.02, 4.08, 26.93], [2.09, 6.12, 26.83], [1.98, 4.12, 28.15], [1.27, 6.11, 29.38], [0.03, 8.12, 6.9], [-0.0, 10.14, 8.25], [-0.0, 8.12, 9.65], [-2.03, 2.03, 9.41], [2.02, 8.12, 10.79], [0.0, 8.12, 12.45], [-2.03, 2.03, 12.45], [0.0, 10.15, 14.09], [0.0, 8.12, 15.35], [-2.03, 2.03, 15.35], [2.03, 8.12, 16.6], [0.0, 8.12, 18.25], [-2.03, 2.03, 18.25], [0.0, 10.15, 19.89], [0.0, 8.12, 21.14], [-2.03, 2.03, 21.14], [2.03, 8.12, 22.4], [0.0, 8.12, 24.04], [-2.03, 2.03, 24.04], [-0.04, 10.13, 25.77], [-0.01, 8.09, 27.09], [-2.07, 1.97, 26.9], [2.2, 8.06, 28.23], [-0.42, 1.91, 29.18], [-4.61, 4.0, 41.04], [-2.58, 2.98, 41.12], [-2.58, 2.98, 38.7], [-4.61, 4.0, 38.75], [-4.61, 4.0, 36.35], [-2.58, 2.98, 36.35], [-2.56, 2.98, 34.0], [-4.61, 3.99, 33.94], [-4.6, 3.99, 31.71], [-2.58, 3.02, 31.41], [-2.58, 8.06, 41.04], [-0.55, 7.04, 41.12], [-0.56, 7.04, 38.7], [-2.59, 8.06, 38.75], [-2.58, 8.06, 36.35], [-0.55, 7.04, 36.35], [-0.54, 7.03, 34.0], [-2.59, 8.07, 33.97], [-2.58, 8.06, 31.78], [-0.55, 7.1, 31.69], [0.46, 9.07, 41.04], [2.49, 8.06, 41.12], [2.49, 8.06, 38.7], [0.46, 9.07, 38.75], [0.46, 9.07, 36.35], [2.49, 8.06, 36.35], [2.5, 8.06, 33.94], [0.47, 9.09, 33.94], [0.45, 9.09, 31.69], [2.46, 8.07, 31.52], [-0.56, 1.97, 41.04], [-6.64, 5.01, 41.12], [-6.64, 5.01, 38.7], [-0.56, 1.97, 38.75], [-0.55, 1.97, 36.35], [-6.64, 5.01, 36.35], [-6.66, 5.01, 33.95], [-0.56, 1.97, 33.92], [-0.55, 1.98, 31.45], [-6.64, 4.96, 31.58], [-1.57, 5.01, 41.04], [0.46, 4.0, 41.12], [0.46, 4.0, 38.7], [-1.57, 5.01, 38.75], [-1.57, 5.01, 36.35], [0.46, 4.0, 36.35], [0.46, 3.99, 33.94], [-1.56, 5.01, 33.96], [-1.57, 5.06, 31.62], [0.48, 3.99, 31.54], [1.47, 6.03, 41.04], [-4.61, 9.07, 41.12], [-4.61, 9.07, 38.7], [1.47, 6.03, 38.75], [1.48, 6.03, 36.35], [-4.61, 9.07, 36.35], [-4.63, 9.08, 33.97], [1.48, 6.03, 33.95], [1.46, 6.03, 31.56], [-4.62, 9.03, 31.58], [-3.6, 11.1, 41.04], [-1.57, 10.08, 41.12], [-1.57, 10.09, 38.7], [-3.6, 11.1, 38.75], [-3.6, 11.1, 36.35], [-1.57, 10.09, 36.35], [-1.58, 10.1, 34.02], [-3.61, 11.1, 33.94], [-3.61, 11.08, 31.52], [-1.57, 10.08, 31.5], [-5.63, 7.04, 41.04], [-3.6, 6.03, 41.12], [-3.6, 6.03, 38.7], [-5.63, 7.04, 38.75], [-5.63, 7.04, 36.35], [-3.6, 6.03, 36.35], [-3.6, 6.02, 34.01], [-5.64, 7.03, 33.96], [-5.6, 7.0, 31.6], [-3.58, 6.03, 31.71]], "largest_force_eV_per_A": 0.01}, "notes_on_the_results": {"known_limit": "Against measurements of liquid metals on crystals with a gap, this method's works of separation did worse than predicting no change. They are those of ideal, clean faces, and can be many times the measured ones, above all on diamond, SiC and nitrides. ", "warnings": ["LaOF's bare levels, and so the dipole, are those of its partly filled plane, and may be far from a real surface's. So may the line-up, where the crystals hardly bond.", "The joined cell has rearranged, moving an atom of F in LaOF by 2.1 Å, and another search could end elsewhere."]}, "run_times": ["structure search with the learned potential PET-MAD and D3 (200 atoms): 279 s on 16 vCPUs (AMD EPYC).", "r²SCAN+rVV10 potentials and edges of a bulk crystal in our DFT code (6 atoms): 4 s on 16 vCPUs (AMD EPYC).", "HSE06 band edges of a bulk crystal in our DFT code (6 atoms): 8 s on 16 vCPUs (AMD EPYC).", "r²SCAN+rVV10 relaxation of a slab in our DFT code, 3 runs (80 to 200 atoms): 50 to 753 s each on 16 vCPUs (AMD EPYC, Intel Xeon).", "r²SCAN+rVV10 single point of a slab in our DFT code (200 atoms): 355 s on 60 vCPUs (AMD EPYC).", "r²SCAN+rVV10 single point of a slab in our DFT code, 2 runs (80 to 120 atoms): 87 to 183 s each on 16 vCPUs (Intel Xeon)."]}